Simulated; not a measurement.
{"material": "Pnma YAlO₃(100) on C2/c LiTa₃O₈(110)", "family": "junctions of semiconductors and insulators", "design": {"substrate": "LiTa3O8", "film": "YAlO3", "fit": 1}, "method": "One abrupt interface between two stoichiometric slabs in vacuum, at 0 K, with the film strained to the substrate. Indices are on the axes of each space group's standard setting. Each crystal was relaxed beforehand in r²SCAN+rVV10 in VASP. The learned potential PET-MAD ranked its faces and endings, and with D3 chose the arrangement, and but for magnetic metals and some other magnets set the film's thinning and inner displacements and each slab's far face, which DFT holds as they are. r²SCAN+rVV10 in our DFT code (PAW, 480 eV, dipole correction) relaxed up to 6 Å on each side of the interface, and the same atoms of each slab alone, for up to three pairs of endings. The values are those of the pair with the highest work of separation less the cost of its two cuts, which is the potential's less what the bare slabs gain in DFT. Band edges are those of the unstrained bulk crystals in HSE06, plus any spin–orbit shift from r²SCAN in VASP, lined up by the atoms' potentials in each slab's middle, and followed to the interface along any field there.", "check_against_measurements": {"summary": "The valence offsets were compared with published measurements on 103 pairs, whatever face was measured, and the conduction offsets on 40, many of them derived from measured gaps. They were 0.91 and 0.93 eV off (root mean square). Half of the valence offsets were within 0.38 eV, but 19 missed by over 1 eV, and the worst by 3.9 eV. Sorted afterwards, those with a face that is said to be made neutral by a partly filled plane, or with a warning of a field, did no better than predicting no change, and those with a gap of over 6 eV were about 1.2 eV off. The work and the dipole are unchecked. About a fifth of the library was added after this comparison: most of its magnets, ordered alloys and semimetals, every crystal of over 24 atoms, and those with Pr, Nd or a noble gas.", "properties": {"valence offset": {"bar": "missed, with a mean error in a change of 0.92 eV, against a bar of 0.35 and 1.76 for predicting no change", "least_change_taken_as_resolved": "0.95 eV"}, "conduction offset": {"bar": "missed, with a mean error in a change of 0.70 eV, against a bar of 0.35 and 1.42 for predicting no change", "least_change_taken_as_resolved": "0.95 eV"}}}, "warnings": ["Nothing tests how far the two crystals would react in time, or whether this interface could be grown. Other faces, endings or oxygen contents can give very different values."], "caution": "Some of these results are doubtful; see the notes after them.", "substrate": {"formula": "LiTa3O8", "space_group": "C2/c", "lattice_lengths_A": [9.385, 11.5, 5.027], "face": "(110)", "cells_in_the_ending": 1, "outer_planes_before_relaxing": "O, O at 1.3 Å, LiTaO at 1.8 Å, O at 2.1 Å (the cut goes through a plane of O₂, and leaves it partly filled, with O)", "on_the_relaxed_bare_face": "each element's outermost atom lies at a depth of 0.0 Å for O, 1.6 Å for Ta and 2.2 Å for Li", "hse06_gap_eV": 4.91, "r2scan_rvv10_gap_without_spin_orbit_coupling_eV": 3.9, "spin_orbit_coupling_included": true, "bare_ionisation_energy_eV": 9.98, "bare_electron_affinity_eV": 5.07}, "film": {"formula": "YAlO3", "space_group": "Pnma", "lattice_lengths_A": [5.308, 7.359, 5.168], "face": "(100)", "cells_in_the_ending": 1, "outer_planes_before_relaxing": "O₂, YAl₂O at 1.0 Å, YO at 1.3 Å, O₂ at 2.2 Å", "on_the_relaxed_bare_face": "each element's outermost atom lies at a depth of 0.0 Å for O, 0.6 Å for Y and 1.0 Å for Al", "note": "The lattice lengths are the unstrained crystal's, and the bare levels the strained film's.", "hse06_gap_eV": 7.36, "r2scan_rvv10_gap_without_spin_orbit_coupling_eV": 6.24, "spin_orbit_coupling_included": true, "bare_ionisation_energy_eV": 7.81, "bare_electron_affinity_eV": 0.45}, "fit": "1 cell of YAlO₃(100) on 1 of LiTa₃O₈(110), with [001] along [001], in 37.3 Å² and 142 atoms; the film is strained by +0.9% and −2.8% in the plane and +0.9% along its normal", "values": {"valence_offset_eV": 0.71, "conduction_offset_eV": 3.16, "work_of_separation_J_per_m2": 1.82, "shortest_distance_across_A": 1.86, "interface_dipole_eV": -1.46, "alignment": "staggered (type II), with the lower conduction edge in LiTa₃O₈ and the higher valence edge in YAlO₃"}, "standard_errors": {}, "definitions": {"valence_offset_eV": "The film's valence edge less the substrate's.", "conduction_offset_eV": "The film's conduction edge less the substrate's.", "work_of_separation_J_per_m2": "The energy to part the interface into two relaxed slabs, with the film still strained.", "shortest_distance_across_A": "The shortest distance between an atom of the substrate and one of the film.", "interface_dipole_eV": "How far joining raises the film's levels against the substrate's, from where a common vacuum level puts them."}, "search": ["the learned potential PET-MAD, with D3's dispersion, relaxed 32 placings of 2 pairs of endings, and has a work of separation of 1.94 J/m² for this one", "LiTa₃O₈ ends, before relaxing and in one cell of its face, in O, O at 1.3 Å, LiTaO at 1.8 Å, O at 2.1 Å (the cut goes through a plane of O₂, and leaves it partly filled, with O)", "YAlO₃ ends, before relaxing and in one cell of its face, in O₂, YAl₂O at 1.0 Å, YO at 1.3 Å, O₂ at 2.2 Å"], "other_endings": ["in the same DFT with LiTa₃O₈ ending in Li, O at 0.6 Å, O at 1.8 Å, TaO at 2.4 Å (the cut goes through a plane of O₂, and leaves it partly filled, with O), which ranks 0.60 J/m² behind: valence offset +1.16 eV, conduction offset +3.61 eV, dipole +1.34 eV and work of separation 1.23 J/m², with a bare ionisation energy of 7.63 eV for LiTa₃O₈ and O–Li nearest across (its joined cell's furthest atom, of Li, moved 1.06 Å; less sure, for the start of a reaction or of mixing)"], "bonding": "shortest distance across 1.86 Å (Al–O, the film's atom first); contacts within 1.17 times their covalent radii and 0.7 Å of both atoms' shortest: Al–O 2.7 per nm² at 1.86 Å, O–Li 2.7 per nm² at 1.87 Å, O–Ta 2.7 per nm² at 2.02 Å, Y–O 5.4 per nm² at 2.33–2.41 Å", "structure": {"cell_A": [[5.027, 0.0, 0.0], [-0.063, 7.421, 0.0], [0.0, 0.0, 56.0]], "symbols": "O O Ta Li O O O O Ta Ta O O O O Ta Ta O O O O Li Ta O O O O Ta Li O O O O Ta Ta O O O O Ta Ta O O O O Li Ta O O O O Ta Li O O O O Ta Ta O O O O Ta Ta O O O O Li Ta O O O O Y O Al Al O Y O O O O Y O Al Al O Y O O O O Y O Al Al O Y O O O O Y O Al Al O Y O O O O Y O Al Al O Y O O O O Y O Al Al O Y O O O O Y O Al Al O Y O O", "substrate_atoms": 72, "positions_from_the_learned_potential_A": [[1.55, 0.21, 7.22], [4.38, 1.63, 8.56], [0.99, 0.64, 8.78], [0.86, 4.19, 9.46], [1.82, 2.46, 9.21], [-0.05, 6.38, 9.3], [2.62, 0.1, 9.99], [4.01, 4.07, 10.0], [3.46, 2.24, 10.1], [3.55, 5.95, 10.45], [0.06, 1.33, 11.07], [1.81, 5.09, 11.02], [2.62, 2.25, 11.9], [4.39, 6.09, 12.1], [1.05, 1.49, 12.7], [1.06, 5.08, 12.82], [0.29, 3.4, 12.89], [1.88, 7.15, 12.92], [4.47, 0.89, 13.7], [2.64, 4.85, 13.77], [3.58, 3.03, 14.03], [3.54, 6.64, 14.06], [0.13, 5.74, 14.5], [1.83, 1.99, 14.59], [2.82, 6.89, 15.77], [4.52, 3.14, 15.87], [1.11, 2.25, 16.3], [1.07, 5.86, 16.33], [2.01, 4.03, 16.59], [0.24, 0.57, 16.66], [2.78, 1.71, 17.4], [4.34, 5.51, 17.46], [3.63, 3.79, 17.56], [3.58, 7.39, 17.58], [0.27, 2.82, 18.3], [1.96, 6.61, 18.36], [2.75, 3.77, 19.27], [4.51, 0.14, 19.33], [1.13, 2.99, 20.05], [1.09, 6.59, 20.08], [0.37, 4.86, 20.17], [1.99, 1.24, 20.23], [4.53, 2.38, 20.97], [2.7, 6.34, 21.04], [3.64, 4.52, 21.3], [3.66, 0.71, 21.33], [0.19, 7.23, 21.77], [1.89, 3.48, 21.86], [2.94, 0.96, 23.04], [4.58, 4.63, 23.14], [1.18, 3.74, 23.57], [1.13, 7.35, 23.6], [2.07, 5.52, 23.86], [0.3, 2.06, 23.93], [2.83, 3.2, 24.7], [4.42, 7.0, 24.76], [3.66, 5.3, 24.81], [3.75, 1.47, 24.91], [0.32, 4.29, 25.54], [2.15, 0.67, 25.74], [2.82, 5.26, 26.54], [4.69, 1.64, 26.59], [1.13, 4.47, 27.19], [1.31, 0.76, 27.44], [0.71, 6.35, 27.67], [2.11, 2.87, 27.65], [4.65, 3.98, 28.28], [2.83, 0.61, 28.56], [4.26, 6.67, 29.01], [3.71, 2.44, 29.02], [0.19, 1.18, 29.07], [2.3, 2.61, 30.26], [1.58, 6.71, 48.78], [1.61, 2.77, 48.78], [0.79, 4.74, 48.19], [3.64, 1.03, 48.03], [3.11, 2.8, 47.76], [3.08, 6.69, 47.76], [3.02, 4.74, 47.88], [0.79, 1.03, 47.67], [4.67, 6.29, 46.81], [4.7, 3.2, 46.81], [2.19, 6.9, 46.19], [2.22, 2.59, 46.2], [3.33, 4.74, 45.51], [0.3, 1.03, 45.32], [0.69, 2.87, 45.19], [0.66, 6.62, 45.19], [1.09, 4.74, 45.1], [3.15, 1.04, 44.84], [4.21, 6.27, 44.07], [4.24, 3.22, 44.07], [1.68, 6.93, 43.59], [1.72, 2.56, 43.59], [0.6, 4.75, 42.8], [3.64, 1.03, 42.61], [3.21, 2.89, 42.49], [3.18, 6.6, 42.49], [2.78, 4.74, 42.38], [0.8, 1.03, 42.18], [4.68, 6.27, 41.4], [4.7, 3.22, 41.4], [2.16, 6.93, 40.91], [2.19, 2.56, 40.92], [3.28, 4.74, 40.13], [0.3, 1.03, 39.93], [0.7, 2.89, 39.82], [0.67, 6.6, 39.82], [1.09, 4.74, 39.7], [3.15, 1.04, 39.51], [4.2, 6.27, 38.72], [4.23, 3.22, 38.72], [1.68, 6.93, 38.24], [1.72, 2.56, 38.24], [0.6, 4.75, 37.45], [3.64, 1.03, 37.25], [3.21, 2.89, 37.14], [3.18, 6.6, 37.14], [2.78, 4.74, 37.03], [0.8, 1.03, 36.83], [4.7, 6.27, 36.08], [4.71, 3.22, 36.06], [2.17, 6.92, 35.55], [2.19, 2.57, 35.56], [3.27, 4.73, 34.79], [0.3, 1.03, 34.61], [0.69, 2.89, 34.44], [0.69, 6.6, 34.46], [1.1, 4.74, 34.32], [3.13, 1.05, 34.13], [4.2, 6.27, 33.48], [4.19, 3.2, 33.4], [1.68, 6.94, 32.81], [1.67, 2.55, 32.86], [0.61, 4.75, 32.0], [3.6, 0.98, 31.9], [3.18, 2.98, 31.85], [3.32, 6.54, 31.95], [2.78, 4.81, 31.74], [0.78, 1.07, 31.29], [4.74, 6.39, 30.8], [4.65, 3.05, 30.73]], "relaxed_positions_A": [[1.55, 0.21, 7.22], [4.38, 1.63, 8.56], [0.99, 0.64, 8.78], [0.86, 4.19, 9.46], [1.82, 2.46, 9.21], [-0.05, 6.38, 9.3], [2.62, 0.1, 9.99], [4.01, 4.07, 10.0], [3.46, 2.24, 10.1], [3.55, 5.95, 10.45], [0.06, 1.33, 11.07], [1.81, 5.09, 11.02], [2.62, 2.25, 11.9], [4.39, 6.09, 12.1], [1.05, 1.49, 12.7], [1.06, 5.08, 12.82], [0.29, 3.4, 12.89], [1.88, 7.15, 12.92], [4.47, 0.89, 13.7], [2.64, 4.85, 13.77], [3.58, 3.03, 14.03], [3.54, 6.64, 14.06], [0.13, 5.74, 14.5], [1.83, 1.99, 14.59], [2.82, 6.89, 15.77], [4.52, 3.14, 15.87], [1.11, 2.25, 16.3], [1.07, 5.86, 16.33], [2.01, 4.03, 16.59], [0.24, 0.57, 16.66], [2.78, 1.71, 17.4], [4.34, 5.51, 17.46], [3.63, 3.79, 17.56], [3.58, 7.39, 17.58], [0.27, 2.82, 18.3], [1.96, 6.61, 18.36], [2.75, 3.77, 19.27], [4.51, 0.14, 19.33], [1.13, 2.99, 20.05], [1.09, 6.59, 20.08], [0.37, 4.86, 20.17], [1.99, 1.24, 20.23], [4.53, 2.38, 20.97], [2.7, 6.34, 21.04], [3.64, 4.52, 21.3], [3.66, 0.71, 21.33], [0.19, 7.23, 21.77], [1.89, 3.48, 21.86], [2.94, 0.96, 23.04], [4.58, 4.63, 23.14], [1.18, 3.74, 23.57], [1.13, 7.35, 23.6], [2.07, 5.52, 23.86], [0.3, 2.06, 23.93], [2.84, 3.2, 24.69], [4.42, 6.99, 24.76], [3.65, 5.29, 24.82], [3.75, 1.46, 24.92], [0.33, 4.3, 25.55], [2.15, 0.7, 25.76], [2.81, 5.26, 26.53], [4.69, 1.65, 26.58], [1.12, 4.49, 27.22], [1.31, 0.78, 27.48], [0.72, 6.37, 27.69], [2.1, 2.89, 27.67], [4.62, 3.99, 28.27], [2.84, 0.63, 28.57], [4.26, 6.69, 29.04], [3.7, 2.46, 29.06], [0.19, 1.21, 29.09], [2.28, 2.62, 30.28], [1.57, 6.73, 48.82], [1.61, 2.79, 48.82], [0.79, 4.76, 48.23], [3.63, 1.05, 48.07], [3.11, 2.82, 47.8], [3.08, 6.71, 47.79], [3.02, 4.76, 47.92], [0.78, 1.05, 47.71], [4.67, 6.31, 46.84], [4.69, 3.22, 46.84], [2.19, 6.92, 46.23], [2.22, 2.61, 46.24], [3.32, 4.76, 45.55], [0.3, 1.05, 45.35], [0.69, 2.89, 45.23], [0.66, 6.64, 45.23], [1.09, 4.76, 45.13], [3.15, 1.06, 44.88], [4.21, 6.29, 44.11], [4.24, 3.24, 44.11], [1.68, 6.95, 43.63], [1.72, 2.58, 43.63], [0.6, 4.77, 42.84], [3.64, 1.06, 42.64], [3.21, 2.91, 42.53], [3.18, 6.62, 42.53], [2.78, 4.76, 42.42], [0.79, 1.05, 42.22], [4.67, 6.29, 41.43], [4.7, 3.24, 41.43], [2.16, 6.95, 40.95], [2.19, 2.58, 40.95], [3.28, 4.76, 40.16], [0.3, 1.05, 39.97], [0.7, 2.91, 39.85], [0.66, 6.62, 39.85], [1.09, 4.77, 39.74], [3.14, 1.06, 39.55], [4.2, 6.29, 38.76], [4.23, 3.24, 38.76], [1.68, 6.95, 38.27], [1.72, 2.58, 38.28], [0.6, 4.77, 37.49], [3.64, 1.06, 37.29], [3.21, 2.91, 37.18], [3.18, 6.62, 37.18], [2.78, 4.76, 37.06], [0.79, 1.05, 36.87], [4.69, 6.3, 36.1], [4.7, 3.24, 36.08], [2.17, 6.94, 35.57], [2.19, 2.59, 35.58], [3.27, 4.75, 34.84], [0.3, 1.05, 34.62], [0.69, 2.91, 34.48], [0.68, 6.62, 34.49], [1.09, 4.77, 34.35], [3.13, 1.08, 34.16], [4.2, 6.29, 33.5], [4.19, 3.23, 33.41], [1.67, 6.96, 32.83], [1.66, 2.59, 32.87], [0.6, 4.78, 32.05], [3.59, 1.01, 31.91], [3.16, 3.0, 31.87], [3.31, 6.56, 31.97], [2.77, 4.83, 31.73], [0.76, 1.08, 31.34], [4.74, 6.42, 30.83], [4.64, 3.08, 30.73]], "largest_force_eV_per_A": 0.036}, "notes_on_the_results": {"warnings": ["LiTa₃O₈'s bare levels, and so the dipole, are those of its partly filled plane, and may be far from a real surface's. So may the line-up, where the crystals hardly bond."]}, "run_times": ["structure search with the learned potential PET-MAD and D3 (142 atoms): 305 s on 16 vCPUs (AMD EPYC).", "r²SCAN+rVV10 potentials and edges of a bulk crystal in our DFT code, 2 runs (20 to 24 atoms): 10 to 11 s each on 16 vCPUs (AMD EPYC).", "HSE06 band edges of a bulk crystal in our DFT code (24 atoms): 12 s on 60 vCPUs (AMD EPYC).", "HSE06 band edges of a bulk crystal in our DFT code (20 atoms): 8 s on 16 vCPUs (AMD EPYC).", "r²SCAN+rVV10 relaxation of a slab in our DFT code, 5 runs (70 to 142 atoms): 40 to 587 s each on 16 vCPUs (Intel Xeon).", "r²SCAN+rVV10 single point of a slab in our DFT code, 5 runs (70 to 142 atoms): 32 to 142 s each on 16 vCPUs (Intel Xeon)."]}